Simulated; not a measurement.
{"material": "R-3m Ge₄As₂Te₇(0001) on Fm-3m PbF₂(111)", "family": "junctions of semiconductors and insulators", "design": {"substrate": "PbF2", "film": "Ge4As2Te7", "fit": 1}, "method": "One abrupt interface between two stoichiometric slabs in vacuum, at 0 K, with the film strained to the substrate. Indices are on the axes of each space group's standard setting. Each crystal was relaxed beforehand in r²SCAN+rVV10 in VASP. The learned potential PET-MAD ranked its faces and endings, and with D3 chose the arrangement, and but for magnetic metals and some other magnets set the film's thinning and inner displacements and each slab's far face, which DFT holds as they are. r²SCAN+rVV10 in our DFT code (PAW, 480 eV, dipole correction) relaxed up to 6 Å on each side of the interface, and the same atoms of each slab alone, for up to three pairs of endings. The values are those of the pair with the highest work of separation less the cost of its two cuts, which is the potential's less what the bare slabs gain in DFT. Band edges are those of the unstrained bulk crystals in HSE06, plus any spin–orbit shift, lined up by the atoms' potentials in each slab's middle, and followed to the interface along any field there. The spin–orbit shifts of PbF₂ and Ge₄As₂Te₇ are HSE06's own, on that build. They're how far the whole zone's edges move, against the mean potential, when the coupling is turned on.", "check_against_measurements": {"summary": "The valence offsets were compared with published measurements on 103 pairs, whatever face was measured, and the conduction offsets on 40, many of them derived from measured gaps. They were 0.91 and 0.93 eV off (root mean square). Half of the valence offsets were within 0.38 eV, but 19 missed by over 1 eV, and the worst by 3.9 eV. Sorted afterwards, those with a face that is said to be made neutral by a partly filled plane, or with a warning of a field, did no better than predicting no change, and those with a gap of over 6 eV were about 1.2 eV off. The work and the dipole are unchecked. About a fifth of the library was added after this comparison: most of its magnets, ordered alloys and semimetals, every crystal of over 24 atoms, and those with Pr, Nd or a noble gas.", "properties": {"valence offset": {"bar": "missed, with a mean error in a change of 0.92 eV, against a bar of 0.35 and 1.76 for predicting no change", "least_change_taken_as_resolved": "0.95 eV"}, "conduction offset": {"bar": "missed, with a mean error in a change of 0.70 eV, against a bar of 0.35 and 1.42 for predicting no change", "least_change_taken_as_resolved": "0.95 eV"}}}, "known_limit": "Our DFT code often warns that a k-mesh, which is shifted off Γ, lacks the crystal's symmetry. For 107 bulk crystals with that warning, the HSE06 gaps were within 0.1 eV of VASP's. Its effect on the slabs is untested.", "warnings": ["Nothing tests how far the two crystals would react in time, or whether this interface could be grown. Other faces, endings or oxygen contents can give very different values."], "caution": "Some of these results are doubtful; see the notes after them.", "substrate": {"formula": "PbF2", "space_group": "Fm-3m", "lattice_lengths_A": [5.894, 5.894, 5.894], "face": "(111)", "cells_in_the_ending": 1, "outer_planes_before_relaxing": "F, Pb at 0.9 Å, F at 1.7 Å", "on_the_relaxed_bare_face": "each element's outermost atom lies at a depth of 0.0 Å for F and 0.6 Å for Pb", "hse06_gap_eV": 5.32, "r2scan_rvv10_gap_without_spin_orbit_coupling_eV": 4.88, "spin_orbit_coupling_included": true, "bare_ionisation_energy_eV": 7.54, "bare_electron_affinity_eV": 2.22}, "film": {"formula": "Ge4As2Te7", "space_group": "R-3m", "lattice_lengths_A": [4.142, 4.142, 70.963], "face": "(0001)", "cells_in_the_ending": 1, "outer_planes_before_relaxing": "Te, As at 1.5 Å", "on_the_relaxed_bare_face": "each element's outermost atom lies at a depth of 0.0 Å for Te, 1.5 Å for As and 5.0 Å for Ge", "note": "The lattice lengths are the unstrained crystal's, and the bare levels the strained film's.", "hse06_gap_eV": 0.12, "r2scan_rvv10_gap_without_spin_orbit_coupling_eV": 0.11, "spin_orbit_coupling_included": true, "bare_ionisation_energy_eV": 4.51, "bare_electron_affinity_eV": 4.38}, "fit": "1 cell of Ge₄As₂Te₇(0001) on 1 of PbF₂(111), with [11-20] along [10-1], in 15.0 Å² and 31 atoms; the film is strained by +0.6% and +0.6% in the plane and −0.4% along its normal", "values": {"valence_offset_eV": 3.12, "conduction_offset_eV": -2.08, "work_of_separation_J_per_m2": 0.35, "shortest_distance_across_A": 3.51, "interface_dipole_eV": 0.08, "alignment": "straddling (type I), with the lower conduction edge in Ge₄As₂Te₇ and the higher valence edge in Ge₄As₂Te₇"}, "standard_errors": {}, "definitions": {"valence_offset_eV": "The film's valence edge less the substrate's.", "conduction_offset_eV": "The film's conduction edge less the substrate's.", "work_of_separation_J_per_m2": "The energy to part the interface into two relaxed slabs, with the film still strained.", "shortest_distance_across_A": "The shortest distance between an atom of the substrate and one of the film.", "interface_dipole_eV": "How far joining raises the film's levels against the substrate's, from where a common vacuum level puts them."}, "search": ["the learned potential PET-MAD, with D3's dispersion, relaxed 32 placings, and has a work of separation of 0.31 J/m² for this one", "PbF₂ ends, before relaxing and in one cell of its face, in F, Pb at 0.9 Å, F at 1.7 Å", "Ge₄As₂Te₇ ends, before relaxing and in one cell of its face, in Te, As at 1.5 Å"], "other_endings": [], "bonding": "shortest distance across 3.51 Å (Te–F, the film's atom first); contacts within 1.17 times their covalent radii and 0.7 Å of both atoms' shortest: none", "structure": {"cell_A": [[4.168, 0.0, 0.0], [-2.084, 3.609, 0.0], [0.0, 0.0, 56.0]], "symbols": "F Pb F F Pb F F Pb F F Pb F F Pb F F Pb F Te As Te Ge Te Ge Te Ge Te Ge Te As Te", "substrate_atoms": 18, "positions_from_the_learned_potential_A": [[-0.0, 0.01, 7.28], [2.08, 1.21, 7.94], [-0.0, 2.41, 8.87], [2.09, 1.21, 10.4], [-0.0, 2.41, 11.33], [0.0, 0.0, 12.2], [0.0, 2.41, 13.9], [-0.0, 0.0, 14.75], [2.08, 1.2, 15.6], [-0.0, 0.0, 17.3], [2.08, 1.2, 18.15], [0.0, 2.41, 19.0], [2.08, 1.2, 20.7], [-0.0, 2.4, 21.55], [2.08, 3.6, 22.48], [0.0, 2.4, 24.02], [2.08, 3.6, 24.92], [2.09, 1.19, 25.59], [0.01, 2.36, 48.72], [2.09, 1.16, 47.2], [2.09, 3.56, 45.37], [0.0, 2.36, 43.72], [2.09, 1.15, 41.93], [2.09, 3.56, 40.22], [0.0, 2.36, 38.47], [2.09, 1.16, 36.71], [2.09, 3.56, 35.01], [0.0, 2.36, 33.21], [2.09, 1.16, 31.55], [2.09, 3.56, 29.71], [-0.0, 2.37, 28.21]], "relaxed_positions_A": [[-0.0, 0.01, 7.28], [2.08, 1.21, 7.94], [-0.0, 2.41, 8.87], [2.09, 1.21, 10.4], [-0.0, 2.41, 11.33], [0.0, 0.0, 12.2], [0.0, 2.41, 13.9], [0.0, 0.0, 14.75], [2.08, 1.2, 15.6], [0.0, 0.0, 17.3], [2.08, 1.2, 18.15], [0.0, 2.41, 19.0], [2.08, 1.2, 20.7], [0.0, 2.4, 21.56], [2.08, 3.61, 22.48], [0.01, 2.4, 24.02], [2.09, 3.6, 24.92], [2.09, 1.19, 25.58], [-0.01, 2.38, 48.7], [2.07, 1.17, 47.17], [2.08, 3.58, 45.34], [-0.01, 2.38, 43.69], [2.07, 1.17, 41.9], [2.07, 3.58, 40.19], [-0.01, 2.37, 38.44], [2.07, 1.17, 36.68], [2.07, 3.58, 34.98], [-0.01, 2.38, 33.19], [2.09, 1.16, 31.5], [2.06, 3.59, 29.65], [0.0, 2.37, 28.15]], "largest_force_eV_per_A": 0.068}, "notes_on_the_results": {"warnings": ["Spin–orbit coupling may close or invert Ge₄As₂Te₇'s gap, so its edges may be out by a few tenths of an eV.", "The comparison with measurements had no search of the whole zone, and took every spin–orbit shift from r²SCAN, so it doesn't test how the edges of PbF₂ and Ge₄As₂Te₇ are found here."]}, "run_times": ["structure search with the learned potential PET-MAD and D3 (31 atoms): 178 s on 16 vCPUs (AMD EPYC).", "r²SCAN+rVV10 potentials and edges of a bulk crystal in our DFT code, 2 runs (3 to 13 atoms): 5 to 8 s each on 16 vCPUs (AMD EPYC).", "HSE06 band edges of a bulk crystal in our DFT code, 2 runs (3 to 13 atoms): 6 to 43 s each on 16 vCPUs (AMD EPYC).", "r²SCAN+rVV10 relaxation of a slab in our DFT code, 3 runs (13 to 31 atoms): 18 to 77 s each on 16 vCPUs (AMD EPYC).", "r²SCAN+rVV10 single point of a slab in our DFT code, 3 runs (13 to 31 atoms): 7 to 25 s each on 16 vCPUs (AMD EPYC).", "HSE06 band edges of PbF₂, at listed points and over the zone, in our DFT code (3 atoms): 8 s on 16 vCPUs (AMD EPYC).", "HSE06 band edges of PbF₂ over the zone, without and with spin–orbit coupling, each started from r²SCAN, in our DFT code (3 atoms): 28 s on 16 vCPUs (Intel Xeon).", "HSE06 band edges of Ge₄As₂Te₇, at listed points and over the zone, in our DFT code (13 atoms): 103 s on 16 vCPUs (AMD EPYC).", "HSE06 band edges of Ge₄As₂Te₇ over the zone, without and with spin–orbit coupling, each started from r²SCAN, in our DFT code (13 atoms): 436 s on 16 vCPUs (Intel Xeon)."]}